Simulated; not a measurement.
{"reaction": "GeCl4 + Al(CH3)3 → GeCl3CH3 + Al(CH3)2Cl", "what": "Exchange of ligands in the gas: Cl on Ge changes places with CH3 on the Al of Al(CH3)3.", "about": "One reaction of two uncharged molecules in the gas. The first is a precursor for atomic layer or chemical vapour deposition, a fragment of one or the product of its earlier exchanges, and the other a co-reactant, etchant, by-product or radical that it may meet. Such reactions run where doses overlap, and are only analogues of those on a surface. The reaction was listed by rule, so the same pair may react faster in another way, and its molecules may never have been made. Each is taken as a monomer, though some, such as BH3 and many of Al's, dimerise. Formulas show which atoms are joined, and no multiple bonds.", "method": {"program": "PySCF 2.15.1, in Gaussian basis sets with density fitting. Elements beyond Kr have scalar-relativistic core potentials, and lighter ones no relativity.", "search": "The learned potential OrbMol-v2 searched each molecule's shapes, conformers and spins. It sought the path from random guesses with the bonds half made, and by drawing the free molecules together, and followed each saddle down on both sides. Isomers of one complex are taken to interconvert freely.", "structures": "The lowest few forms of each molecule and the lowest path's saddles were relaxed in ωB97X-D3(BJ), in def2-TZVP with def2-SVP on C and H. So were that path's intermediates, and the reactants' complex and the deepest one where the potential binds them by over 34 kJ/mol, in one whole spin. That functional also gave the harmonic vibrations (by finite differences), the dipoles, the Mayer bond orders and the Hirshfeld charges, whose free atoms are spherical, spin-restricted Hartree–Fock ones.", "energies": "Single points on those structures in def2-TZVPD, with no counterpoise correction. ωB97M-V is the main method, and each molecule has the spin that is lowest in it. Open shells are unrestricted, and so is a singlet saddle, pair's complex or molecule with a partly filled d shell, where ωB97X-D3(BJ) finds that lower. Those states were tested for stability only in that functional, from which the others start. The d⁰ molecules of Cr, Ru and Os were tested too, unless a doubt says otherwise, but are taken as open shells only where all four functionals prefer that by 8 kJ/mol or more, since exact exchange favours it. Other singlet molecules are restricted and untested. r²SCAN has no exact exchange, and usually puts barriers too low. Spin–orbit coupling is left out, but for the levels of free O, OH and halogen atoms, which are from separate first-order PBE0 runs in our DFT code.", "CCSD(T)": "On restricted Hartree–Fock orbitals with a frozen core, in def2-TZVPP, plus MP2's change on going to def2-QZVPP. It isn't extrapolated to a complete basis. Transition metals' outer s and p shells, and the d shells of Ga to Br and In to I, are correlated in these valence bases with no counterpoise correction, which overbinds their saddles and complexes (by up to 26 kJ/mol, or 39%, in a few tests in MP2).", "thermal_terms": "Ideal gases at 1 bar, of rigid rotors with unscaled harmonic vibrations, each in one conformer. The entropy of modes under about 100 cm⁻¹ is damped by Grimme's formula. All the methods share these terms.", "rates": "Transition-state theory from the free reactants over each saddle, with Eckart's tunnelling. That is in series with their meeting, as hard spheres 5 Å across, and with the products' parting, by detailed balance with such a meeting (or for a single product, with its falling apart at kT/h). They're forward rates, in the limit of high pressure, with any complex in a steady state. An error of 10 kJ/mol changes one eightfold at 300 °C. The shared entropies' error can be tenfold too, and isn't in the spread."}, "known_errors": ["Against measurements on small molecules, ωB97M-V missed three of our five marks. Its reaction enthalpies are off by 7 kJ/mol on average (8%) in 27 cases with no transition metal, which passed, and by 20 (24%) in 14 with one, which missed. Its 16 rates of abstraction are off threefold on average, which passed. Its 12 other rates are off twentyfold, and their changes between like cases by 106%, which missed. The worst are its only two of transition metals: Ti(NMe2)4 with NH3 is ten million times too slow, for no known reason, and Fe(CO)4 with H2, which changes spin, 20,000 times too fast. Its 20 activation energies are off by 7 kJ/mol (42%), which missed. In that order CCSD(T), which lacks that Ti case, is off by 6%, 16%, elevenfold, eightfold and 21%. Four more cases have no calculated rate. Nearly all the rates are of silanes and germanes, and none is of Mo, W, Ru, Rh or Ir, nor of an exchange between centres, a silylation, an addition to an oxo or a transfer of O.", "In 47 random cases with a rate, most of them small, a separate search from other random starts gave one over ten times higher in 1 (2%), by 300,000 times, and over ten times lower in 2.", "DFT refines only the potential's lowest saddle for a stage, unless that fails. "], "molecules": {"GeCl4": {"spin": "singlet", "reacting_bonds": ["Ge–Cl 2.11 Å, order 1.12"], "charges_e": ["Ge +0.42"], "dipole_D": 0.0, "symmetry_number": 12}, "Al(CH3)3": {"spin": "singlet", "reacting_bonds": ["Al–C 1.96 Å, order 1.05"], "dipole_D": 0.01, "symmetry_number": 6}, "GeCl3CH3": {"spin": "singlet", "reacting_bonds": ["Ge–C 1.92 Å, order 1.09"], "charges_e": ["Ge +0.43"], "dipole_D": 2.72, "symmetry_number": 3}, "Al(CH3)2Cl": {"spin": "singlet", "reacting_bonds": ["Al–Cl 2.11 Å, order 1.14"], "charges_e": ["Al +0.58"], "dipole_D": 2.18, "symmetry_number": 2}}, "reaction_enthalpy_at_298_K_kJ_mol": {"ωB97M-V": -123.3, "PW6B95-D3(BJ)": -122.5, "PBE0-D3(BJ)": -122.9, "r²SCAN-D4": -123.9, "CCSD(T)": -127.1, "range": "4.6 kJ/mol, 4% of their mean size", "signs": "agree"}, "of_which_zero_point_kJ_mol": 5.5, "reaction_entropy_at_298_K_J_mol_K": 15.7, "ωB97M-V_reaction_free_energy_at_1_bar_kJ_mol": {"100 °C": -129.4, "200 °C": -131.3, "300 °C": -133.1, "400 °C": -135.0}, "paths": [{"whole_spin": "singlet", "tries": 128, "path": "The lowest found. A lower one may exist.", "stages": [{"saddle_between": "the reactants' complex and the products' complex, by descents on the potential, whose saddle is like this one", "imaginary_mode_cm-1": "160i", "enthalpy_over_the_free_reactants_at_298_K_kJ_mol": {"ωB97M-V": 45.4, "PW6B95-D3(BJ)": 39.1, "PBE0-D3(BJ)": 38.3, "r²SCAN-D4": 39.0, "CCSD(T)": 51.8, "range": "13.5 kJ/mol, 32% of their mean size", "signs": "agree"}, "of_which_zero_point_kJ_mol": 8.5, "entropy_at_298_K_J_mol_K": -180.7, "parting": ["Ge–Cl 2.22 Å, order 0.76", "Al–C 2.04 Å, order 0.73"], "forming": ["Ge–C 2.50 Å, order 0.41", "Al–Cl 2.37 Å, order 0.48"], "charge_on_the_first_reactants_atoms_e": 0.07, "structure_Å": "Cl 0.00 0.00 0.00; Ge 1.63 1.11 -0.90; Cl 3.01 -0.51 -1.03; Cl 1.74 2.66 0.55; Cl 0.42 1.61 -2.70; Al 2.54 2.12 -3.63; C 2.29 3.85 -4.47; H 1.64 3.77 -5.36; H 1.82 4.59 -3.79; H 3.24 4.28 -4.82; C 3.02 0.50 -4.59; H 2.90 -0.42 -3.99; H 4.08 0.53 -4.92; H 2.41 0.39 -5.49; C 3.51 2.46 -1.87; H 4.38 2.39 -2.57; H 3.34 3.52 -1.65; H 3.94 1.99 -0.97"}], "lowest_complexes_found": [{"what": "the products' complex", "enthalpy_over_the_free_reactants_at_298_K_kJ_mol": {"ωB97M-V": -160.2, "PW6B95-D3(BJ)": -160.7, "PBE0-D3(BJ)": -160.4, "r²SCAN-D4": -159.0, "range": "1.7 kJ/mol, 1% of their mean size", "signs": "agree"}, "entropy_at_298_K_J_mol_K": -150.0, "parting": ["Ge–Cl 3.61 Å, order 0.05", "Al–C 3.98 Å, order 0.00"], "forming": ["Ge–C 1.91 Å, order 1.11", "Al–Cl 2.15 Å, order 1.01"], "other_bonds_between_the_two": ["Cl–Al 2.54 Å, order 0.34"], "charge_on_the_first_reactants_atoms_e": -0.06}]}], "rates": {"°C": [100, 200, 300, 400], "log10_rate_constant_cm3_per_molecule_and_s": {"ωB97M-V": [-22.2, -20.7, -19.6, -18.8], "PW6B95-D3(BJ)": [-21.3, -20.0, -19.0, -18.4], "PBE0-D3(BJ)": [-21.2, -19.9, -19.0, -18.3], "r²SCAN-D4": [-21.3, -19.9, -19.0, -18.4], "CCSD(T)": [-23.1, -21.4, -20.2, -19.3], "range": [1.9, 1.5, 1.2, 1.0]}, "ωB97M-V_log10_chance_per_collision": [-12.7, -11.2, -10.2, -9.5], "ωB97M-V_limited_at_300_°C_by": "a saddle", "ωB97M-V_tunnelling_factor_at_the_highest_saddle": [1.0, 1.0, 1.0, 1.0]}, "run_times": ["search over shapes, conformers and spins, with the learned potential OrbMol-v2, 4 runs (5 to 13 atoms): 14 to 28 s each on 4 vCPUs (AMD EPYC).", "ωB97X-D3(BJ) relaxations and vibrations, and single points in four functionals, in PySCF, 2 runs (5 to 8 atoms): 176 to 239 s each on 8 vCPUs (AMD EPYC).", "ωB97X-D3(BJ) relaxations and vibrations, and single points in four functionals, in PySCF, 2 runs (10 to 13 atoms): 141 to 320 s each on 4 vCPUs (AMD EPYC).", "search for a reaction's path, with the learned potential OrbMol-v2, 2 runs (18 atoms): 378 to 514 s each on 16 vCPUs (AMD EPYC).", "ωB97X-D3(BJ) saddle search and vibrations, and single points in four functionals, in PySCF (18 atoms): 1,341 s on 16 vCPUs (AMD EPYC).", "ωB97X-D3(BJ) relaxation of a complex, its vibrations, and single points in four functionals, in PySCF (18 atoms): 1,577 s on 16 vCPUs (AMD EPYC).", "CCSD(T) in a triple-zeta basis, and MP2 in that and a quadruple-zeta one, in PySCF (18 atoms): 5,275 s on 32 vCPUs (AMD EPYC).", "CCSD(T) in a triple-zeta basis, and MP2 in that and a quadruple-zeta one, in PySCF, 4 runs (5 to 13 atoms): 167 to 588 s each on 8 vCPUs (AMD EPYC)."]}